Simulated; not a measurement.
{"formula": "CmHO", "space_group": "F-43m", "property": "effective masses", "method": {"name": "r²SCAN without spin–orbit coupling or phonons, as the bare bands' conductivity masses, averaged over each edge's carriers at 300 K", "program": "The DFT code and BoltzTraP2 26.3.1", "known_error": "We have no test on magnets or on f bands, whose masses depend strongly on the functional."}, "notes": ["The distance to the next band is the least at one k-point, among the states within 0.1 eV of the edge.", "The masses are averaged over magnetic domains.", "The moments are held in their order, which a real crystal may have lost at 300 K. Another order, even of nearly the same energy, can halve or double a heavy mass.", "The magnetic cell is 4 times as large as the crystal's primitive cell. That folds the bands, so the next band can be the same one, brought from another wavevector.", "In reality an actinide's 5f bands are much changed by spin–orbit coupling and by correlation, which are left out, so the figures for any edge that is made of them are only a rough guide.", "The remaining notes are on the crystal's structure and ground state.", "Nearly all the compounds of Cm from which the hull is built are copies of like elements' compounds, so a missing competing phase is likelier than usual.", "The gap in r²SCAN is typically 20 to 30% too narrow, by our tests.", "With spin–orbit coupling a gap in r²SCAN is usually too narrow, so it needn't be nearer the real one than the gap without.", "r²SCAN can choose the wrong magnetic order, or give one to a crystal that really has none."], "structure": {"cell": {"a": 5.468}, "sites": [["Cm", "4a", 0, 0, 0], ["O", "4c", 0.25, 0.25, 0.25], ["H", "4d", 0.75, 0.75, 0.75]], "relaxed_in": "r²SCAN", "starting_structure": "a guess, made by putting other elements into another crystal's structure, with its cell estimated from like compounds, by learned potentials and a fit to DFT's volumes"}, "values": {"electron_mass_mₑ": 1.2, "electron_density_of_states_mass_mₑ": 2.0, "effective_density_of_conduction_states_at_300_K_per_cm3": 7.3e+19, "distance_to_the_next_conduction_band_of_its_spin_eV": 0.07, "hole_mass_mₑ": 2.4, "hole_density_of_states_mass_mₑ": 7.8, "effective_density_of_valence_states_at_300_K_per_cm3": 5.4e+20, "distance_to_the_next_valence_band_of_its_spin_eV": 0.0}, "ground_state": {"method": "r²SCAN", "program": "dft", "energy_above_hull_meV_per_atom": 0, "magnetic_order": "antiferromagnetic"}, "run_times": {"this_property": ["r²SCAN single point with band energies, 6 runs (12 atoms, 256 k-points, spin-polarised): from 30 s (bands at 46 k-points) to 53 s (bands at 180 k-points) on 16 vCPUs (Intel Xeon), summing to 4.4 min.", "r²SCAN single point with band energies (12 atoms, 256 k-points, bands at 2 k-points, spin-polarised): 38 s on 4 vCPUs (Intel Xeon).", "BoltzTraP2, band interpolation and Boltzmann transport (12 atoms, 8 bands, 687 irreducible k-points): 33 s on 4 vCPUs (Intel Xeon).", "Together these used 75 vCPU-minutes."]}}